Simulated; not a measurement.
{"film": "amorphous Ga–Zn oxide (Ga:Zn = 1:2)", "defect": "one Cl in place of an O", "series": "Cl atoms in place of O in amorphous Ga–Zn oxide (Ga:Zn = 1:2), from site to site", "method": "Plane-wave PAW DFT in our DFT code, at the one k-point (¼, ¼, ¼) and at the film's own fixed lattice. r²SCAN found the structures, with the middle of a smooth cutoff at 330 eV in the searches and then at 540 eV. HSE06, DD-PBE0 and HISS are single points at those structures, at 510 eV. DD-PBE0 has 1/ε∞ = 0.302 of exact exchange, by the film's calculated ε∞, and HISS is a double range-separated hybrid. An even number of electrons was relaxed without spin, and then tested for a lower magnetic state in r²SCAN, but not in the hybrids. \"HSE06, relaxed\" is no single point, but has each structure converged again in HSE06. At each charge DFT relaxed starting structures about the site. Where a first round of those gave a form of the wanted sort, with an even number of electrons, a learned potential proposed more. The lowest form of that sort was taken, which needn't be the lowest in the cell. Where hops were searched, it then settled, step by step, into any lower minimum that it reaches with its charge kept, either over less than 0.2 eV or, if that minimum is no hop away, by a way no higher than its lowest hop. The film wasn't annealed about it. At +1 it's the ion Cl⁻ at the chosen O's site, or within 2.5 Å of it. At −1, r²SCAN searched for a form that traps two further electrons on metals, of which one lies within 4.2 Å of that site or of the ion. Where there is none, or the level (+1/−1) lies over the conduction edge, it's a shallow donor as far as this search shows, and any such trap is at most metastable. Its starts had the ion at or beside its site, so that form and level are for an ion that has had no time to diffuse away. Parting into a neutral vacancy and a distant ion is often lower, and is estimated apart, where both were calculated. That adds the vacancy's formation energy to that of the added ion that is its cell's lowest in r²SCAN, with no interaction or barrier. Charge 0 wasn't searched, since all three traps of one electron that we tested gave it to the band in a larger cell. A hop moves the defect by over 1.5 Å, or changes which anions are bonded to each other. It keeps its charge all the way, and in r²SCAN has a barrier back of at least 0.15 eV. Ways on which the charge leaves for a band weren't aimed at, and don't count. A move of under 2.5 Å counts only if the ion both loses a metal and gains one. Changing places with an O was hardly searched. A hop may only cross the void that it's in, and leaving that can take several times as much, so the lowest doesn't show how mobile it is. Its hops were aimed at places between the film's atoms. Most leave its own site vacant, though an O may move in. Those by way of a second vacancy, which may be far lower, weren't searched. A hop's barrier is r²SCAN's highest saddle over the start, with no zero-point energy or correction for images. Where it has several, those within 0.1 eV of that one were tested too, and some lower ones, as where its prefactor is large. Its rate adds the waiting time over any of them that lengthens the wait by a quarter or more in some method. An untested one may still be the slowest. A rate is along that one way, and counts no time in any minimum but the start. A hop's end may fall further. A single hop may be undone, so these aren't the activation energies of diffusion. Climbing-image nudged elastic bands (NEBs) ran towards the likeliest neighbouring minima. A saddle was sought at each hump, and any that converged was relaxed down both sides, until saddles, or NEBs with no hump, joined the two ends, or a few rounds had run. The lowest hops found are given, with each sort of end in turn. Rates are from harmonic transition-state theory with quantum modes and no thermal expansion, times Skodje and Truhlar's tunnelling factor for a parabolic barrier. A prefactor is one saddle's rate divided by exp(−barrier/kT), so it includes the zero-point energy, which the barrier leaves out. Every method's rate has r²SCAN's prefactor, in which any other mode within 15 cm⁻¹ of zero counts as 15. The modes are the whole cell's, at the lower cutoff. Structures and charges are r²SCAN's. A way that was still unjoined after a few rounds of NEBs was dropped, unless those put it under every joined hop, in which case more were run. In, Ga and Zn count as bonded to O, F or N within 2.65, 2.35 and 2.5 Å, and to Cl within 0.35 more. Two anions are bonded within 2.1 Å, or 2.3 with Cl. A metal's count of O leaves out an added O₂. Its bond to O is broken or made if it passes that length by 0.15 Å on both sides.", "film's_making": "The film is modelled by 7 cubic, periodic and stoichiometric cells of 156 atoms, with no surface and no hydrogen of their own. A learned potential cooled each from a melt, at 30 K/ps from 1,900 to 700 K, at no pressure. Most compositions were cooled more slowly, but those like this one then tend to crystallise. 1 more of this film's cells was dropped for beginning to crystallise. r²SCAN relaxed the cells to zero pressure, though a cube keeps a shear stress of about 1 GPa, and aged them: it put a vacancy (neutral, and +2) or a proton at each O, or a hydride beside each metal atom, relaxed, undid that and relaxed again, and kept any form that was over 0.04 eV lower with no O–O or metal–metal bond. A wider search can still find lower ones. A sputtered or ALD film isn't made so, and its structure may differ.", "known_errors": "At 14 sites of seven such defects in two compositions, r²SCAN's search was repeated with about twice the starts and paths. Two, of F and Cl in an O's place, found lower starts and hadn't ended. Of the others' 14 lowest barriers, eight stayed within 0.05 eV, and six fell, by 3 to 23%, so a lower hop is often missed. Converged again in cells four times as large, in r²SCAN at the lower cutoff, 13 barriers moved by 0.06 eV (root mean square; 4% of their mean), and one of them by about 20%. Another, which moves 26 atoms, didn't converge there. At the same structures, 94 r²SCAN barriers, none of them O₂'s, differed in VASP by 0.05 eV (root mean square; 4% of their mean), and the oxide ion's by 9%. Against the RPA at the same structures, 131 barriers of F, Cl, N₂ and the oxide ion differed by 8% in r²SCAN, 4% in HSE06, 5% in DD-PBE0 and 14% in HISS (root mean squares, over their mean of 1.3 eV). These defects' prefactors weren't tested, and nor was the harmonic approximation.", "lab_check": "We know of no measured barrier or rate that is surely this defect's, so these values are unchecked.", "cell": {"atoms": "Ga24 Zn48 O84", "side_Å": 12.56, "film's_density_g/cm³": 5.14}, "site": "cell 4, site 104 (Zn4), an O that was chosen at random, apart from its cell's others, though its defect then led to a lower form of the cell", "charges": [{"charge": "+1", "start": {"it_is": "a chloride ion", "its_anions": [{"atom": "Cl", "its_metals_(and_how_many_O_each_has)": "Zn at 2.30 Å (3 O), Zn at 2.32 Å (3 O), Zn at 2.49 Å (3 O)", "Bader_charge_e": -0.64}]}, "search": "18 relaxations at neighbouring places, 9 NEBs and 9 saddles, some of which may be the same", "hops": [{"hop": "Cl moves to another place", "its_move_Å": 3.46, "its_metals": {"kept": "Zn", "lost": "Zn2", "gained": "Zn2"}, "from_its_site_at_the_start_and_the_end_Å": [0.5, 3.4], "an_O_ends_within_1_Å_of_where_it_was": false, "saddles_on_the_way": 2, "film's_change": {"furthest_move": "Cl by 3.46 Å", "move_over_0.5_Å": "1 Cl, 3 O and 6 Zn", "bonds_broken": "6 Zn–O", "bonds_made": "7 Zn–O"}, "saddle": {"its_unstable_mode_moves_most": "Cl", "its_anions": [{"atom": "Cl", "its_metals_(and_how_many_O_each_has)": "Zn at 2.28 Å (2 O), Zn at 2.29 Å (3 O), Zn at 2.55 Å (3 O)", "Bader_charge_e": -0.64}], "atoms_within_3.5_Å_of_the_moving_Cl_xyz": "Cl 0.00 0.00 0.00; Zn -1.29 0.03 -1.88; Zn 1.10 1.73 1.02; Zn 1.60 -1.53 1.27; O 1.89 0.19 2.00; O -2.55 -1.03 -0.94; O 0.15 -2.75 1.08; O -0.25 1.28 -2.75; Zn 0.51 2.72 -1.60; O 2.16 2.44 -0.53; Zn -1.32 -2.39 2.12", "imaginary_wavenumber_cm⁻¹": 73}, "end": {"it_is": "a chloride ion", "its_anions": [{"atom": "Cl", "its_metals_(and_how_many_O_each_has)": "Zn at 2.26 Å (3 O), Zn at 2.31 Å (2 O), Zn at 2.81 Å (4 O)", "Bader_charge_e": -0.64}]}, "end_over_the_start_eV": {"r²SCAN": 1.89, "HSE06": 1.96, "DD-PBE0": 2.04, "HISS": 2.16, "HSE06, relaxed": 1.96}, "barrier_eV": {"r²SCAN": 2.12, "HSE06": 2.21, "DD-PBE0": 2.32, "HISS": 2.52, "HSE06, relaxed": 2.22}, "barrier's_range_across_methods": {"eV": 0.41, "percent_of_their_mean": 18}, "zero-point_change_eV": -0.1, "rates": {"100 °C": {"prefactor_THz": 120.0, "log10_of_the_rate_per_second": {"r²SCAN": -14.5, "HSE06": -15.8, "DD-PBE0": -17.2, "HISS": -20.0, "HSE06, relaxed": -16.0}, "range_in_decades": 5.5}, "250 °C": {"prefactor_THz": 78.0, "log10_of_the_rate_per_second": {"r²SCAN": -6.5, "HSE06": -7.4, "DD-PBE0": -8.4, "HISS": -10.4, "HSE06, relaxed": -7.5}, "range_in_decades": 3.9}, "400 °C": {"prefactor_THz": 65.0, "log10_of_the_rate_per_second": {"r²SCAN": -2.0, "HSE06": -2.8, "DD-PBE0": -3.5, "HISS": -5.1, "HSE06, relaxed": -2.8}, "range_in_decades": 3.0}}}], "barriers_of_the_other_hops_that_were_found,_in_r²SCAN_at_the_lower_cutoff_eV": [2.86]}], "note_on_the_runs": "A run of rough relaxations has up to four, with the time of all and the steps of the longest.", "run_times": ["rough r²SCAN relaxations of a search, in our DFT code, 15 runs (156 atoms): 268 to 1,561 s each on 4 vCPUs (AMD EPYC, Intel Xeon).", "rough r²SCAN bands, with their saddles and descents, in our DFT code, 24 runs (156 atoms): 222 to 5,858 s each on 4 vCPUs (AMD EPYC, Intel Xeon).", "r²SCAN saddle search and single point, in our DFT code (156 atoms): 354 s on 8 vCPUs (Intel Xeon).", "single points in HSE06, DD-PBE0, HISS, with the search for lower states, in our DFT code, 2 runs (156 atoms): 41 to 43 s each on one H100.", "HSE06 saddle search and single point, in our DFT code (156 atoms): 27 s on one H100.", "r²SCAN relaxation and single point, in our DFT code (156 atoms): 281 s on 8 vCPUs (Intel Xeon).", "HSE06 relaxation and single point, in our DFT code (156 atoms): 20 s on one H100.", "the whole cell's rough r²SCAN force constants, by finite differences, in our DFT code, 2 runs (156 atoms): 163 to 170 s each on one H100."]}